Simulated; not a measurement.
{"property": "energy of slip along a plane", "host": "GaAs", "host_structure": "zinc-blende", "slip": "slip by 1/2[1 -1 0] on (1 1 1), in the shuffle set", "condition": "−2% of biaxial strain", "series": ["The slip by 1/2[1 -1 0] on (1 1 1), in the shuffle set in zinc-blende GaAs, by biaxial strain"], "definition": "It's the generalised stacking-fault energy: the excess over the perfect crystal, for each unit of area, as the crystal above a plane slips on that below. Its highest value is the unstable fault energy, and isn't a dislocation's Peierls barrier. On the straight path the atoms and the cell relax only along the normal. Its second half mirrors its first. On the free path they also relax sideways, at right angles to the vector. No atom relaxes along the vector, and the plane keeps its smallest cell, so a lower route may exist. The strain lies in the fault's plane, and the crystal is free along the normal.", "method": "r²SCAN, with plane waves and PAW, in a leaning periodic cell of 14 atoms with no vacuum, and one slip plane in its 23 Å. The learned potential PET-MAD mapped 165 shifts, up to 1.4 Å to either side of the straight path, in the unstrained neutral crystal. Its lowest route gave the free path's starts. The plane waves faded out smoothly about a cutoff of 390 eV, with Gaussian smearing of 0.05 eV, and energies are taken to zero width. It was relaxed on 7×7×1 k-points, and its energy is on 12×12×1. The DFT code's search for lower electronic states ran on each final structure, and included magnetic ones. HSE06, PBEsol and LDA repeated the highest points as single points on r²SCAN's structures, at 300, 300 and 300 eV. The structures were scaled by 0.999 for PBEsol and 0.989 for LDA, which brings the pure host to that functional's own volume. HSE06 took the coarser mesh, and its energies add r²SCAN's change from that to the finer one. There is no spin–orbit coupling, and no vibration or temperature. Neighbours are listed out to 2.99 Å, or to 1.22 times the nearest one's distance if that is more.", "known_errors": "The energy of slip hasn't been checked against measurements. Cells half as long again moved six curves' tops by 0.3% on average. A search on a wider grid, with about four times the points, found no lower unbroken path for any of 20 curves drawn at random. The effect of strain or of carriers hasn't been checked against measurements.", "geometry_r2SCAN": {"vector_in_the_printed_cells_ang": [1.964, -3.402, 0.0], "its_length_ang": 3.928, "gap_between_the_atomic_planes_ang": 2.45}, "straight_path": {"highest_energy_mJ_per_m2": {"r2SCAN": 1313, "HSE06": 1305, "PBEsol": 1100, "LDA": 1150}, "agreement": "The methods agree on the sign. They span 213, or 18% of their mean size.", "its_share_of_the_vector": 0.5, "steepest_slope_r2SCAN_GPa": 11.22, "curve_r2SCAN": {"share_of_the_vector": [0.071, 0.143, 0.214, 0.286, 0.357, 0.429, 0.5], "energy_mJ_per_m2": [38.6, 155, 350, 617, 926, 1201, 1313], "restoring_stress_GPa": [2.76, 5.57, 8.29, 10.55, 11.08, 7.58, 0.0], "expansion_along_the_normal_ang": [0.0, 0.0, 0.0, 0.0, 0.02, 0.04, 0.06], "gap_on_the_mesh_eV": [1.24, 1.12, 0.97, 0.75, 0.4, 0.11, 0.07], "shortest_distance_across_the_plane_ang": ["Ga–As 2.46", "Ga–As 2.48", "Ga–As 2.52", "Ga–As 2.58", "Ga–As 2.69", "Ga–As 2.84", "Ga–As 3.01"]}, "at_the_highest_point_r2SCAN": {"on_the_coarser_mesh_mJ_per_m2": 1339, "nearest_inequivalent_atoms": [{"element": "Ga", "height_ang": -4.53, "neighbours_ang": "3 As at 2.423, 1 As at 2.468", "bader_charge_e": 0.75}, {"element": "As", "height_ang": -2.06, "neighbours_ang": "3 Ga at 2.446, 1 Ga at 2.468", "bader_charge_e": -0.7}, {"element": "Ga", "height_ang": -1.14, "neighbours_ang": "3 As at 2.446", "bader_charge_e": 0.78}, {"element": "As", "height_ang": 1.14, "neighbours_ang": "3 Ga at 2.462", "bader_charge_e": -0.81}, {"element": "Ga", "height_ang": 2.1, "neighbours_ang": "4 As at 2.462", "bader_charge_e": 0.74}, {"element": "As", "height_ang": 4.56, "neighbours_ang": "3 Ga at 2.421, 1 Ga at 2.460", "bader_charge_e": -0.76}], "cell_ang": [[3.928, 0.0, 0.0], [1.964, 3.402, 0.0], [-0.982, -0.567, 23.163]], "atoms_ang": ["As 0.000 0.000 1.200", "Ga 1.964 1.134 2.048", "As 1.964 1.134 4.504", "Ga 3.928 2.268 5.356", "As 3.928 2.268 7.824", "Ga 0.000 0.000 8.742", "As 2.946 1.701 11.029", "Ga 4.910 2.835 11.989", "As 4.910 2.835 14.448", "Ga 0.982 0.567 15.295", "As 0.982 0.567 17.753", "Ga 2.946 1.701 18.602", "As 2.946 1.701 21.058", "Ga 4.910 2.835 21.907"]}}, "free_path": {"highest_energy_mJ_per_m2": {"r2SCAN": 1210, "HSE06": 1206, "PBEsol": 998, "LDA": 1041}, "agreement": "The methods agree on the sign. They span 212, or 19% of their mean size.", "its_share_of_the_vector": 0.5, "curve_r2SCAN": {"share_of_the_vector": [0.071, 0.143, 0.214, 0.286, 0.357, 0.429, 0.5, 0.571, 0.643, 0.714, 0.786, 0.857, 0.929], "energy_mJ_per_m2": [38.6, 154, 345, 600, 885, 1120, 1210, 1120, 885, 600, 345, 154, 38.6], "restoring_stress_GPa": [2.75, 5.49, 8.06, 9.93, 9.89, 6.22, 0.0, -6.22, -9.89, -9.93, -8.06, -5.49, -2.75], "expansion_along_the_normal_ang": [0.01, 0.0, -0.01, -0.02, -0.02, -0.02, -0.03, -0.02, -0.02, -0.02, -0.01, 0.0, 0.01], "move_to_the_side_ang": [-0.02, -0.05, -0.11, -0.2, -0.33, -0.46, -0.53, -0.46, -0.33, -0.2, -0.11, -0.05, -0.02], "gap_on_the_mesh_eV": [1.24, 1.12, 0.98, 0.69, 0.33, 0.07, 0.07, 0.07, 0.33, 0.69, 0.98, 1.12, 1.24], "shortest_distance_across_the_plane_ang": ["Ga–As 2.46", "Ga–As 2.48", "Ga–As 2.52", "Ga–As 2.58", "Ga–As 2.67", "Ga–As 2.81", "Ga–As 2.98", "Ga–As 2.81", "Ga–As 2.67", "Ga–As 2.58", "Ga–As 2.52", "Ga–As 2.48", "Ga–As 2.46"]}, "at_the_highest_point_r2SCAN": {"on_the_coarser_mesh_mJ_per_m2": 1237, "nearest_inequivalent_atoms": [{"element": "Ga", "height_ang": -4.48, "neighbours_ang": "2 As at 2.421, 1 As at 2.427, 1 As at 2.465", "bader_charge_e": 0.75}, {"element": "As", "height_ang": -2.02, "neighbours_ang": "1 Ga at 2.406, 3 Ga at 2.464", "bader_charge_e": -0.71}, {"element": "Ga", "height_ang": -1.11, "neighbours_ang": "1 As at 2.406, 2 As at 2.464, 2 As at 2.980", "bader_charge_e": 0.78}, {"element": "As", "height_ang": 1.11, "neighbours_ang": "1 Ga at 2.429, 2 Ga at 2.486, 2 Ga at 2.980", "bader_charge_e": -0.82}, {"element": "Ga", "height_ang": 2.08, "neighbours_ang": "1 As at 2.429, 1 As at 2.455, 2 As at 2.486", "bader_charge_e": 0.74}, {"element": "As", "height_ang": 4.53, "neighbours_ang": "3 Ga at 2.421, 1 Ga at 2.455", "bader_charge_e": -0.76}], "cell_ang": [[3.928, 0.0, 0.0], [1.964, 3.402, 0.0], [-1.439, -0.831, 23.081]], "atoms_ang": ["As 0.147 0.085 1.244", "Ga 2.111 1.219 2.093", "As 2.130 1.230 4.548", "Ga 4.097 2.366 5.402", "As 3.916 2.261 7.858", "Ga -0.048 -0.027 8.771", "As 2.619 1.512 10.988", "Ga 4.547 2.625 11.959", "As 4.600 2.656 14.413", "Ga 0.671 0.387 15.261", "As 0.673 0.388 17.718", "Ga 2.636 1.522 18.567", "As 2.637 1.523 21.021", "Ga 4.601 2.656 21.871"]}}, "perfect_crystal_r2SCAN": {"space_group": "F-43m (216)", "unstrained_cell_to_which_the_indices_refer": {"a_ang": 5.668, "b_ang": 5.668, "c_ang": 5.668, "alpha": 90.0, "beta": 90.0, "gamma": 90.0}, "bulk_modulus_at_fixed_shape_and_sites_GPa": 72, "unstrained_gap_eV": 0.96, "stress_xx_yy_zz_GPa_tension_positive": [-3.7, -3.7, 0.0], "atoms": [{"element": "As", "neighbours_ang": "3 Ga at 2.422, 1 Ga at 2.450", "bader_charge_e": -0.78}, {"element": "Ga", "neighbours_ang": "3 As at 2.422, 1 As at 2.450", "bader_charge_e": 0.78}]}, "run_times": ["r²SCAN relaxation of the perfect crystal, in the DFT code (2 atoms): 9 s on 8 vCPUs (AMD EPYC).", "a search of paths of slip on the learned potential PET-MAD (8 atoms): 28 s on 16 vCPUs (AMD EPYC).", "r²SCAN single points of the perfect crystal, in the DFT code (14 atoms): 33 s on 8 vCPUs (AMD EPYC).", "r²SCAN relaxations and single points along a slip, in the DFT code, 3 runs (14 atoms): 39 to 525 s each on 16 vCPUs (AMD EPYC).", "HSE06 single points on r²SCAN's structures, in the DFT code (14 atoms): 19 s on one H100.", "PBEsol search for the perfect crystal's volume, in the DFT code (2 atoms): 3 s on 8 vCPUs (AMD EPYC).", "PBEsol single points on r²SCAN's structures, in the DFT code (14 atoms): 39 s on 16 vCPUs (AMD EPYC).", "LDA search for the perfect crystal's volume, in the DFT code (2 atoms): 4 s on 8 vCPUs (AMD EPYC).", "LDA single points on r²SCAN's structures, in the DFT code (14 atoms): 32 s on 16 vCPUs (AMD EPYC)."]}